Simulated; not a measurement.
{"formula": "Ti2Ir6B", "space_group": "P4/mmm", "property": "plasma frequency and Fermi velocity", "method": {"name": "r²SCAN", "program": "The DFT code and BoltzTraP2 26.3.1", "known_error": "In our tests on 28 metals, its plasma frequencies missed the measured ones by 13% in the median and were mostly too high, most of all in the magnets Fe and FeSn, at 1.7 and 2.6 times the measured."}, "notes": ["BoltzTraP2 interpolated the bands from 400 irreducible k-points. The sums over the Fermi surface are at 300 K, without spin–orbit coupling. The plasma frequency is Drude's, unscreened. All electrons are taken to have one mean free path λ, which isn't calculated. Correlations that make electrons heavier are left out."], "structure": {"cell": {"a": 3.996, "c": 7.785}, "sites": [["Ti", "2g", 0, 0, 0.2659], ["Ir", "2e", 0, 0.5, 0.5], ["Ir", "2f", 0, 0.5, 0], ["Ir", "2h", 0.5, 0.5, 0.2624], ["B", "1c", 0.5, 0.5, 0]], "relaxed_in": "r²SCAN", "starting_structure": "a guess, made by putting other elements into another crystal's structure, and relaxing or resizing it with learned potentials"}, "values": {"plasma_frequency_eV": 4.22, "rms_fermi_velocity_1e5_m_per_s": 5.34, "resistivity_times_mean_free_path_1e-16_ohm_m2": 15.2, "lowest_plasma_frequency_eV": 3.47, "highest_plasma_frequency_eV": 4.55, "resistivity_times_mean_free_path_along_best_axis_1e-16_ohm_m2": 13.1, "resistivity_times_mean_free_path_along_worst_axis_1e-16_ohm_m2": 22.2}, "ground_state": {"method": "r²SCAN", "program": "dft", "energy_above_hull_meV_per_atom": 103, "magnetic_order": "none"}, "notes_on_the_results": {"notes": ["The plasma frequency is 4.55 eV in the ab plane and 3.47 along c, with a root mean square of 4.22. On their own k-mesh, these sums have 0.33 states per eV and atom at the Fermi level.", "The resistivity times λ is 13.1 × 10⁻¹⁶ Ω m² in the ab plane and 22.2 along c, with a harmonic mean of 15.2.", "The remaining notes are on the crystal's structure and ground state.", "Another structure of this formula, one built by analogy with a form of Ti₂Rh₆B, in space group Fm-3m, lies 98 meV per atom below the crystal."]}, "run_times": {"this_property": ["r²SCAN single point with band energies, 2 runs (9 atoms, 384 k-points): 21 s (bands at 72 k-points) and 24 s (bands at 165 k-points) on 4 vCPUs (Intel Xeon).", "r²SCAN single point with band energies, 3 runs (9 atoms, 384 k-points): from 7 s (bands at 320 k-points) to 12 s (bands at 400 k-points) on 16 vCPUs, summing to 26 s.", "BoltzTraP2, band interpolation and Boltzmann transport, 3 runs (9 atoms): from 6 s (5 bands, 72 irreducible k-points) to 8 s (6 bands, 400 irreducible k-points) on 4 vCPUs (Intel Xeon), summing to 21 s.", "Together these used 11 vCPU-minutes."]}}